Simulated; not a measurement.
{"property": "nucleation of a metal on a surface: a small cluster, flat against heaped", "metal": "Sb", "atoms": 5, "substrate": "monolayer WS₂", "series": ["Sb clusters on monolayer WS₂, by the number of atoms", "Clusters of 5 atoms on monolayer WS₂, by the metal", "Clusters of 5 Sb atoms, by the substrate"], "slab": "It's one free-standing layer. Its cell has 48 atoms.", "method": "Plane-wave PAW DFT, with a dipole correction, a 2×2 k-mesh and 0.03 eV of Gaussian smearing, from which the energies are extrapolated to none. r²SCAN+rVV10 (cutoff 450 eV) chose the structures. PBEsol (420 eV) and rev-vdW-DF2 (420 eV) relaxed those again wherever they give a value, with no wider search. Each of these has its own lattice constant. In the DFT code each final energy had a search for lower electronic states with collinear spins, which doesn't try every magnetic order. There is no spin–orbit, zero-point or thermal term, and no vibrations were calculated. The free atom is in each method's lowest state, which needn't be the real atom's.", "search": "The learned potentials PET-MAD-S v1.6.0 and PET-OMat-S v1.0.0 (with D3) and a third one relaxed 486 random, grown and altered starts, and any that split or came within 4.3 Å of its periodic image was dropped. r²SCAN+rVV10 at 450 eV on a 1×1 k-mesh shifted off Γ began to relax 15 of their low structures, and went on with 6, of which 4 had the full settings. A potential also chose some of the relaxations' steps, but every structure here ends on DFT's own forces (at most 0.06 eV/Å, or 0.08 in the other relaxed methods).", "definitions": "A cluster is heaped if an atom sits on top of others, or stands over 1.2 Å above one and clearly further from the slab, so an upright one counts. Any other is called flat, and can be tilted, puckered or even three-dimensional. Either may be a saddle. One under which a bond of the slab has parted counts apart, as reacted. Reactions, alloying and defects weren't searched for. But for their difference, the energies are of the lower of flat and heaped, and a positive binding is a gain.", "known_errors": "This method missed our own marks against measurements. In r²SCAN+rVV10, dimers' binding on metals had a median error of 47% (0.09 eV; always guessing the measured median gives 34%), too strong in 6 of 14, with the right sign in 10 of 11 changes over 0.1 eV. Lone atoms' binding, nearly all on metals, had a median error of 26% (0.53 eV; always guessing the measured median gives 15%), too strong in 21 of 26, with the right sign in 48 of 62 changes over 0.1 eV. Whether the flat cluster of six is the lower gave the observed wetting in 50 of 59 pairs, and wrongly said 'wets' in 9 and 'does not wet' in 0, while guessing that metals alone are wetted gets 50. No nitride, silica or passivated face was among these. A search of twice the effort from another seed, on 25 random pairs of this sort, ended over 0.1 eV lower for 8 of 129 structures and as much higher for 1 (by at most 1.2 eV, or 11% of that one's binding against free atoms). It found 6 forms that the first hadn't, and missed 3. With a denser mesh (and a metal one layer thicker) or a wider sheet, the binding per atom of 12 clusters of four against free atoms moved by at most 0.09 eV (2%). Heaped less flat moved by at most 0.11 eV (10% of its mean size), but for one case whose new search missed the lowest heap, by 2.0 eV.", "energies_eV": {"heaped less flat, for the whole cluster (positive if flat is lower)": {"r²SCAN+rVV10": -0.96, "PBEsol": -1.08, "rev-vdW-DF2": -0.85}, "binding per atom, against lone adatoms": {"r²SCAN+rVV10": 2.03, "PBEsol": 2.33, "rev-vdW-DF2": 2.13}, "binding of the last atom, against a lone adatom": {"r²SCAN+rVV10": 1.45, "PBEsol": 1.73, "rev-vdW-DF2": 1.56}, "binding per atom, against free atoms": {"r²SCAN+rVV10": 2.26, "PBEsol": 2.53, "rev-vdW-DF2": 2.42}, "binding against two clusters, of 3 and 2 atoms": {"r²SCAN+rVV10": 2.39, "PBEsol": 2.55, "rev-vdW-DF2": 2.14}}, "agreement_on_the_sign": {"heaped less flat, for the whole cluster (positive if flat is lower)": "all 3 methods agree", "binding per atom, against lone adatoms": "all 3 methods agree"}, "structures_in_r²SCAN+rVV10": {"surface_cell_ang": [[12.68, 0.0], [6.34, 10.98]], "flat": {"shape": "planar", "raised_atoms": 0, "distances_between_neighbours_ang": [2.67, 2.68, 2.72, 2.74, 2.79], "each_atom's_nearest_in_the_slab_ang": ["S 3.54", "S 3.59", "S 3.87", "S 3.61", "S 3.69"], "heights_over_the_clean_slab's_highest_atom_but_H_ang": [3.46, 3.5, 3.67, 3.44, 3.29], "largest_move_of_a_slab_atom_but_H_ang": 0.01, "bader_charge_e": 0.15, "atoms'_Hirshfeld_moments_muB": [0.3, -0.1, 0.5, 0.4, -0.2], "moment_of_the_cell_muB": 1.0, "highest_filled_and_lowest_empty_level_on_the_mesh_from_the_vacuum_eV": [-5.55, -5.0], "binding_within_the_cluster_lifted_off_and_frozen_eV": 9.49, "binding_of_that_frozen_cluster_to_the_slab_eV": 0.87, "distance_to_its_periodic_image_ang": 8.4, "atoms_from_its_middle_ang": ["Sb 1.33 1.89 -0.01", "Sb -1.34 1.93 0.03", "Sb -2.13 -0.69 0.20", "Sb 2.15 -0.78 -0.04", "Sb -0.02 -2.35 -0.18"], "nearest_slab_atoms_ang": ["S 1.51 2.55 -3.48", "S -1.66 2.56 -3.49", "S 3.09 -0.19 -3.47", "S 1.51 -2.95 -3.48", "S -1.67 -2.94 -3.48", "S -3.25 -0.19 -3.47", "S -0.08 -0.19 -3.47"]}, "heaped": {"shape": "three-dimensional", "raised_atoms": 1, "distances_between_neighbours_ang": [2.81, 2.84, 2.84, 2.86, 2.86, 2.88, 2.88], "each_atom's_nearest_in_the_slab_ang": ["S 3.99", "S 3.52", "S 3.72", "S 3.99", "S 5.83"], "heights_over_the_clean_slab's_highest_atom_but_H_ang": [3.77, 3.07, 3.28, 3.77, 5.79], "largest_move_of_a_slab_atom_but_H_ang": 0.01, "bader_charge_e": 0.16, "atoms'_Hirshfeld_moments_muB": [0.0, 0.7, 0.1, 0.0, 0.1], "moment_of_the_cell_muB": 1.0, "highest_filled_and_lowest_empty_level_on_the_mesh_from_the_vacuum_eV": [-4.68, -3.75], "binding_within_the_cluster_lifted_off_and_frozen_eV": 10.57, "binding_of_that_frozen_cluster_to_the_slab_eV": 0.74, "distance_to_its_periodic_image_ang": 8.9, "atoms_from_its_middle_ang": ["Sb 0.78 1.73 -0.16", "Sb -1.90 1.09 -0.87", "Sb 1.66 -0.95 -0.66", "Sb -1.10 -1.54 -0.16", "Sb 0.55 -0.32 1.85"], "nearest_slab_atoms_ang": ["S -3.24 0.03 -3.94", "S -1.65 2.79 -3.94", "S 3.10 0.04 -3.94", "S -0.07 0.04 -3.94", "S 1.52 -2.71 -3.94", "S 1.51 2.78 -3.94", "S -1.66 -2.71 -3.94"]}}, "lone_adatom": {"binding_against_the_free_atom_eV": {"r²SCAN+rVV10": 0.23, "PBEsol": 0.2, "rev-vdW-DF2": 0.29}, "in_r²SCAN+rVV10": {"each_atom's_nearest_in_the_slab_ang": ["S 3.62"], "heights_over_the_clean_slab's_highest_atom_but_H_ang": [3.13], "largest_move_of_a_slab_atom_but_H_ang": 0.01, "bader_charge_e": 0.07, "atoms'_Hirshfeld_moments_muB": [2.7], "moment_of_the_cell_muB": 3.0, "highest_filled_and_lowest_empty_level_on_the_mesh_from_the_vacuum_eV": [-5.51, -3.76]}}, "free_atom's_unpaired_electrons": {"r²SCAN+rVV10": 3.0, "PBEsol": 3.0, "rev-vdW-DF2": 3.0, "HSE06+D3(BJ)": 3.0}, "clean_slab_in_r²SCAN+rVV10": {"band_edges_from_the_vacuum_on_a_3x3_mesh_through_Gamma_eV": [-5.95, -3.98]}, "other_runs": "Those of the lone adatom, the clean slab and the other references are in this pair's record of two atoms, and each smaller cluster's in its own.", "run_times": ["relaxations with a learned potential, and not DFT, 4 runs (53 atoms): 2 to 13 s each on one shared H100.", "search for a cluster's structures on the learned potential PET-MAD-S v1.6.0 (53 atoms): 224 s on 8 vCPUs (AMD EPYC).", "search for a cluster's structures on the learned potential PET-OMat-S v1.0.0 (53 atoms): 282 s on 8 vCPUs (AMD EPYC).", "r²SCAN+rVV10 points of a first look at a cluster, in the DFT code, 6 runs (53 atoms): 65 to 148 s each on 8 vCPUs (AMD EPYC, AMD EPYC 9755, Intel Xeon).", "r²SCAN+rVV10 points of a first look at a cluster (first steps chosen on PET-MAD-S v1.6.0, corrected to them), in the DFT code, 6 runs (53 atoms): 73 to 507 s each on 8 vCPUs (AMD EPYC, AMD EPYC 9755, Intel Xeon).", "r²SCAN+rVV10 points of a first look at a cluster (first steps chosen on PET-OMat-S v1.0.0, corrected to them), in the DFT code, 3 runs (53 atoms): 61 to 187 s each on 8 vCPUs (AMD EPYC, Intel Xeon).", "r²SCAN+rVV10 points that relax a cluster (first steps chosen on PET-OMat-S v1.0.0, corrected to them), in the DFT code (53 atoms): 39 s on 8 vCPUs (AMD EPYC 9755).", "r²SCAN+rVV10 points that relax a cluster, in the DFT code (53 atoms): 364 s on 8 vCPUs (Intel Xeon).", "r²SCAN+rVV10 points that relax a cluster, with the search for lower states (first steps chosen on PET-OMat-S v1.0.0, corrected to them), in the DFT code (53 atoms): 448 s on 16 vCPUs (Intel Xeon).", "r²SCAN+rVV10 points that relax a cluster, with the search for lower states, in the DFT code, 3 runs (53 atoms): 204 to 373 s each on 16 vCPUs (AMD EPYC, AMD EPYC 9755, Intel Xeon).", "PBEsol points that relax a cluster, with the search for lower states (first steps chosen on PET-OMat-S v1.0.0, corrected to them), in the DFT code (53 atoms): 160 s on 16 vCPUs (AMD EPYC).", "rev-vdW-DF2 points that relax a cluster, with the search for lower states (first steps chosen on PET-OMat-S v1.0.0, corrected to them), in the DFT code (53 atoms): 88 s on 16 vCPUs (AMD EPYC).", "r²SCAN+rVV10 single points of a cluster lifted off its slab, with the search for lower states, in the DFT code, 2 runs (5 atoms): 38 to 57 s each on 8 vCPUs (AMD EPYC).", "PBEsol points that relax a cluster, with the search for lower states, in the DFT code (53 atoms): 77 s on 16 vCPUs (AMD EPYC).", "rev-vdW-DF2 points that relax a cluster, with the search for lower states, in the DFT code (53 atoms): 157 s on 16 vCPUs (AMD EPYC 9755)."]}